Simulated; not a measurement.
{"series": "Thermal ALD from TiBr4 and SiH3CH3", "what_changes": "the film or its face", "about": "These values are gathered from the members' own records, and the series may have further members that aren't given here. A pair of members is compared in the methods that have both. The methods disagree on it if two put it in opposite orders, each by more than any stated margin, and it's otherwise too close to tell if one is within that margin. Signs are counted likewise. A percentage is null where the mean size is within the margin. Agreement between methods doesn't show that they're right.", "quantities": [{"quantity": "the width of the film's window of self-limited growth up to 400 °C, in K (25 for each temperature in it)", "methods_and_checks": ["Our own mean-field simulations of thermal ALD on one face of the film, every 25 °C from 50 to 650 °C, with rate constants from plane-wave DFT: rev-vdW-DF2's structures and vibrations, and each functional's single points. Doses are 10 Pa of the precursor for 2 s and 100 Pa of each co-reactant for 10 s. optB88-vdW is close kin to rev-vdW-DF2, and RPBE has no dispersion, which can give a molecule a false barrier to landing. The model has only the film's own surface and buries free carbon only where a quantity says so, so it can miss the decomposition that ends a real window. It assumes that by-products never return, so that an uphill cycle can run, that a dose of Si or B limits itself, and that just one layer of a compound film can react in a cycle, and mixes freely. It also assumes that H and a co-reactant's own species don't crowd the precursor's, though in DFT's layers they do. Many windows rest on that, so a note gives rev-vdW-DF2's value with shared crowding where it differs. Each cycle has its own list of steps, whose choice can change a carbon-bearing precursor's growth hundreds of times, and decide whether there is any. A full layer can jam, since a step's products need their whole size in it, which can give a false lack of growth. Growth can be very sensitive to those sizes: making one residue 7% smaller cut one cycle's a hundredfold, and giving fragments that differ only in H their own sizes, in place of one, moved some onsets by over 200 K, in several functionals alike. Growth counts as the film's where it's near its composition, the precursor doesn't go on depositing with its residues, and no one foreign solid stays favoured, with over one atom a nm² of its foreign elements on the face, through all the doses (in unlimited growth, the precursor's) of the last cycle, or of most of the last ones where they swing. One usually is after some dose, so a real film may be impure. Growth doesn't count as self-limited where a longer dose of the precursor, or of a co-reactant with Al or Zn, was found to raise the deposit steeply, to several layers. All four functionals put every checked deposition from a halide, a carbonyl or RuO4 too far uphill, by about half of its enthalpy's mean size, so a lack of growth, or etching, may be false even where they agree. This model missed our pass mark against published processes (70% of each outcome right, and temperatures within 50 K, better than guessing their median and 75% in order). So did an earlier version, whose cases guided its changes. It ran at its own doses, on flat faces, and is fitted to no case, but wasn't built blind to any. Growth counted, self-limited or not, at any temperature that the paper tried, unless one foreign solid stayed favoured. The figures are rev-vdW-DF2's. Its new cases are too few for a pass. Of 6 processes that grew the metal, it grew it in 3, but all of those are just old cases with one more dose. In 6 that grew an oxide or a nitride, it grew no metal, but nothing else either. For 7 precursors, its temperatures of decomposition were a mean 219 K from the published ones (42% of the absolute temperature; +162 K with its sign), or 120 K (23%; +40 K) if their carbon can become graphite, against 85 K for guessing their median. Many of the published ones are only upper bounds, and one is disputed. On the old cases, which are no test of the changes, it grew the metal in 19 of the 24 that did (RPBE in 4, and rev-vdW-DF2 in 2 if every adsorbate crowds every other), and wrongly in 3 of the 11 that didn't. It was off by 78 K (16%; +58 K) in 18 lowest reported temperatures of growth, against 47 K for guessing, and by 267 K (50%; +255 K) in 8 of decomposition, or 126 K (24%; +37 K) with graphite, against 86 K. Temperatures outside 50 to 650 °C count as those ends, and without graphite 9 of the 15 precursors didn't decompose below 650 °C. Most of the processes that grew the metal burn the ligands of Ru, Rh or Ir, and none confirms the model's growth from a chloride, or of a silicide or an aluminide. The model also missed our pass mark on published processes for Co, Cu, Ni, Pt, W and four nitrides, with no silicide or aluminide among them. They were listed beforehand, but the model was then changed after runs on closely related cycles, and a few weren't calculated. In rev-vdW-DF2 it grew the metal in 13 of 15 that did (7 if every adsorbate crowds every other, and 4 in RPBE), though two of those were only a Cu precursor's own decomposition. The count stayed at 13 until more of nitrogen's steps were added, which made it 14, but that came after these results had been seen, so the gain is no test. It grew the metal in just 2 of 12 more that had been set aside as poorer tests. It grew a conducting nitride in 2 of 10 that did, and only from 450 °C. Of 28 that gave an oxide, another nitride or nothing, it wrongly grew the conductor in 11 (4 with that crowding), and nothing in 14. With O₂ or O₃ as the only co-reactant, all 12 processes of Co, Cu, Ni and W really gave oxides, but it gave the metal in 7. It was off by a mean 122 K (23% of the absolute temperature; +89 K with its sign) in 11 lowest reported temperatures of growth, most of all on the nitrides, against 79 K for guessing their median. In 11 temperatures of decomposition, many only bounds and none on Cu or Ni, it was off by 264 K (51%; +264 K), or 135 K (26%; +84 K) with graphite, against 66 K. Those figures count as 650 °C the 2 that didn't grow below that, and the 7 that didn't decompose (1 with graphite)."], "members": [{"member": "C49-TiSi₂(021)", "rev-vdW-DF2": 0.0, "r²SCAN+rVV10": 0.0, "optB88-vdW": 0.0, "RPBE": 0.0}, {"member": "C54-TiSi₂(111)", "note": "Near or below the simulated amounts of C* and Si*, DFT's layers rebuild the face or react, so their saturation is unsure, and a real face may go on reacting.", "rev-vdW-DF2": 0.0, "r²SCAN+rVV10": 0.0, "optB88-vdW": 0.0, "RPBE": 0.0}, {"member": "C54-TiSi₂(131)", "note": "Up to 400 °C the film is etched as TiBr3 in only some functionals (400 °C in RPBE), so that may be their error. Near or below the simulated amounts of Si*, DFT's layers rebuild the face or react, so their saturation is unsure, and a real face may go on reacting.", "rev-vdW-DF2": 0.0, "r²SCAN+rVV10": 0.0, "optB88-vdW": 0.0, "RPBE": 0.0}, {"member": "TiSi(210)", "rev-vdW-DF2": 0.0, "r²SCAN+rVV10": 0.0, "optB88-vdW": 0.0, "RPBE": 0.0}], "agreement": {"margin": 25.0, "all methods but RPBE": {"on_each_member's_sign": {"agree": 0, "disagree": 0, "too_close_to_tell": 4}, "on_each_pair's_order": {"agree": 0, "disagree": 0, "too_close_to_tell": 6}}, "all methods": {"on_each_member's_sign": {"agree": 0, "disagree": 0, "too_close_to_tell": 4}, "on_each_pair's_order": {"agree": 0, "disagree": 0, "too_close_to_tell": 6}}, "r²SCAN+rVV10 against rev-vdW-DF2": {"on_each_member's_sign": {"agree": 0, "disagree": 0, "too_close_to_tell": 4}, "on_each_pair's_order": {"agree": 0, "disagree": 0, "too_close_to_tell": 6}, "mean_difference": 0.0, "mean_absolute_difference_as_percent_of_the_mean_size": null, "mean_absolute_difference_in_changes_between_members_as_percent_of_their_mean_size": null}, "optB88-vdW against rev-vdW-DF2": {"on_each_member's_sign": {"agree": 0, "disagree": 0, "too_close_to_tell": 4}, "on_each_pair's_order": {"agree": 0, "disagree": 0, "too_close_to_tell": 6}, "mean_difference": 0.0, "mean_absolute_difference_as_percent_of_the_mean_size": null, "mean_absolute_difference_in_changes_between_members_as_percent_of_their_mean_size": null}, "RPBE against rev-vdW-DF2": {"on_each_member's_sign": {"agree": 0, "disagree": 0, "too_close_to_tell": 4}, "on_each_pair's_order": {"agree": 0, "disagree": 0, "too_close_to_tell": 6}, "mean_difference": 0.0, "mean_absolute_difference_as_percent_of_the_mean_size": null, "mean_absolute_difference_in_changes_between_members_as_percent_of_their_mean_size": null}}}]}